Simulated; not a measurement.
{"material": "P4/mmm TiAl(110) on C2/m Al₂O₃(100)", "family": "metals on semiconductors and insulators", "design": {"substrate": "Al2O3 C2/m", "film": "TiAl", "fit": 1}, "method": "One abrupt interface between two stoichiometric slabs in vacuum, at 0 K, with the film strained to the substrate. Indices are on the axes of each space group's standard setting. Each crystal was relaxed beforehand in r²SCAN+rVV10 in VASP. The learned potential PET-MAD ranked its faces and endings, and with D3 chose the arrangement, and but for magnetic metals and some other magnets set the film's thinning and inner displacements and each slab's far face, which DFT holds as they are. r²SCAN+rVV10 in our DFT code (PAW, 480 eV, dipole correction) relaxed up to 6 Å on each side of the interface, and the same atoms of each slab alone, for up to three pairs of endings. The values are those of the pair with the highest work of separation less the cost of its two cuts, which is the potential's less what the bare slabs gain in DFT. Band edges are those of the unstrained bulk crystals in HSE06, plus any spin–orbit shift from r²SCAN in VASP, lined up by the atoms' potentials in each slab's middle, and followed to the interface along any field there.", "check_against_measurements": {"summary": "The barriers were compared with published measurements on 249 pairs, whatever face was measured and with a pair's two barriers related by its measured gap, and were 0.45 eV off for electrons and 0.53 for holes (root mean square), with the largest misses on wide gaps. Their differences between two substrates under one metal beat predicting none, though for electrons only narrowly without the gaps of over 5 eV, but those between two metals on one substrate didn't: they were 0.44 eV off against 0.38, though 70% of those measured at 0.2 eV or more had the right sign. The works were compared with those of 62 pairs, mostly from liquid drops on ceramics or glass and then raised by 28% (the median by which the solid metals' calculated surface energies exceed their liquids' measured surface tensions), and were 0.76 J/m² too high on average, most of all on nitrides, SiC and diamond, and their differences were worse than predicting none (1.04 against 0.54 J/m²). The dipole is unchecked. Where two metals' barriers were calculated to differ by 0.65 eV or more, the measured difference was typically a third of that, so a ranking of metals is the calculation's, and may not hold in real contacts. The 25 electron barriers that were calculated at 0.6 eV or less, with 1.5 eV or more for holes, were 0.5 eV too low on average. About a fifth of the library was added after this comparison: most of its magnets, ordered alloys and semimetals, every crystal of over 24 atoms, and those with Pr, Nd or a noble gas. Eleven electron barriers with those metals, seven of them Cr's, were then 0.77 eV off, or 0.43 without Cr on BN, which was 2.2 eV too low. Three more were stopped unfinished.", "properties": {"electron barrier": {"bar": "missed, with an error in a change of substrate of 0.63 eV, against a bar of 0.40 and 1.31 for predicting no change", "least_change_taken_as_resolved": "0.65 eV"}, "hole barrier": {"bar": "missed, with an error in a change of substrate of 0.80 eV, against a bar of 0.40 and 1.71 for predicting no change", "least_change_taken_as_resolved": "0.8 eV"}}, "failed": {"a barrier's change between two metals on one substrate": "an error of 0.44 eV, against a bar of 0.40 and 0.38 for predicting no change", "work of separation": "an error in a change of 1.04 J/m², against a bar of 0.45 and 0.54 for predicting no change"}}, "known_limit": "Against measurements of liquid metals on crystals with a gap, this method's works of separation did worse than predicting no change. They are those of ideal, clean faces, and can be many times the measured ones, above all on diamond, SiC and nitrides. Our DFT code often warns that a k-mesh, which is shifted off Γ, lacks the crystal's symmetry. For 107 bulk crystals with that warning, the HSE06 gaps were within 0.1 eV of VASP's. Its effect on the slabs is untested.", "warnings": ["Nothing tests how far the two crystals would react in time, or whether this interface could be grown. Other faces, endings or oxygen contents can give very different values."], "substrate": {"formula": "Al2O3", "space_group": "C2/m", "lattice_lengths_A": [11.754, 2.903, 5.61], "face": "(100)", "cells_in_the_ending": 1, "outer_planes_before_relaxing": "AlO₂, Al at 0.9 Å, O₂ at 2.0 Å", "on_the_relaxed_bare_face": "each element's outermost atom lies at a depth of 0.0 Å for O and 0.3 Å for Al", "hse06_gap_eV": 6.64, "r2scan_rvv10_gap_without_spin_orbit_coupling_eV": 5.57, "spin_orbit_coupling_included": false, "bare_ionisation_energy_eV": 7.94, "bare_electron_affinity_eV": 1.3}, "film": {"formula": "TiAl", "space_group": "P4/mmm", "lattice_lengths_A": [2.806, 2.806, 4.061], "face": "(110)", "cells_in_the_ending": 1, "outer_planes_before_relaxing": "TiAl, TiAl at 2.0 Å", "on_the_relaxed_bare_face": "each element's outermost atom lies at a depth of 0.0 Å for Al and 0.0 Å for Ti", "note": "The lattice lengths are the unstrained crystal's, and the bare levels the strained film's.", "bare_work_function_eV": 4.2}, "fit": "2 cells of TiAl(110) on 2 of Al₂O₃(100), with [1-11] along [001], in 32.6 Å² and 104 atoms; the film is strained by +2.6% and −1.5% in the plane and −0.5% along its normal", "values": {"electron_barrier_eV": 1.63, "hole_barrier_eV": 5.01, "work_of_separation_J_per_m2": 1.12, "shortest_distance_across_A": 2.22, "interface_dipole_eV": 1.27}, "standard_errors": {}, "definitions": {"electron_barrier_eV": "The substrate's conduction edge less the Fermi level.", "hole_barrier_eV": "The Fermi level less the substrate's valence edge.", "work_of_separation_J_per_m2": "The energy to part the interface into two relaxed slabs, with the film still strained.", "shortest_distance_across_A": "The shortest distance between an atom of the substrate and one of the film.", "interface_dipole_eV": "How far joining raises the film's levels against the substrate's, from where a common vacuum level puts them."}, "search": ["the learned potential PET-MAD, with D3's dispersion, relaxed 32 placings, and has a work of separation of 1.20 J/m² for this one", "Al₂O₃ ends, before relaxing and in one cell of its face, in AlO₂, Al at 0.9 Å, O₂ at 2.0 Å", "TiAl ends, before relaxing and in one cell of its face, in TiAl, TiAl at 2.0 Å", "TiAl's (110) is (100) on the fcc-like axes that are often used for it"], "other_endings": [], "bonding": "shortest distance across 2.22 Å (Ti–O, the film's atom first); contacts within 1.17 times their covalent radii and 0.7 Å of both atoms' shortest: Ti–O 6.1 per nm² at 2.22–2.24 Å", "structure": {"cell_A": [[0.0, 5.61, 0.0], [-5.806, 0.0, 0.0], [0.0, 0.0, 46.08]], "symbols": "O O Al Al O O Al Al O O O O Al Al O O Al Al O O O O Al Al O O Al Al O O O O Al Al O O Al Al O O O O Al Al O O Al Al O O O O Al Al O O Al Al O O O O Al Al O O Al Al O O O O Al Al O O Al Al O O Ti Al Ti Al Ti Al Ti Al Ti Al Ti Al Ti Al Ti Al Ti Al Ti Al Ti Al Ti Al", "substrate_atoms": 80, "positions_from_the_learned_potential_A": [[-1.45, 1.14, 6.54], [-1.45, 4.31, 6.57], [-2.9, 5.53, 6.8], [-1.45, 2.72, 7.38], [-2.9, 2.7, 8.4], [-2.9, 5.56, 8.62], [-1.45, 5.52, 9.59], [-2.9, 2.8, 10.28], [-1.45, 3.97, 10.37], [-1.45, 1.45, 10.48], [-2.9, 2.64, 12.22], [-0.0, 0.11, 12.35], [-1.45, 1.28, 12.39], [-2.9, 4.16, 13.16], [-1.45, 4.11, 14.14], [-1.45, 1.41, 14.25], [-2.9, 1.36, 15.23], [-1.45, 4.23, 16.0], [-2.9, 5.41, 16.04], [-0.0, 2.88, 16.17], [-1.45, 4.06, 17.93], [-1.45, 1.53, 18.05], [-2.9, 2.71, 18.1], [-1.45, 5.59, 18.86], [-2.9, 5.54, 19.84], [-2.9, 2.83, 19.95], [-1.45, 2.78, 20.94], [-2.9, 0.05, 21.7], [-1.45, 1.23, 21.75], [-1.45, 4.31, 21.87], [-2.9, 5.48, 23.65], [-5.8, 2.96, 23.77], [-1.45, 4.13, 23.77], [-2.91, 1.4, 24.56], [-1.45, 1.37, 25.55], [-1.45, 4.24, 25.66], [-0.0, 4.2, 26.62], [-1.45, 1.4, 27.42], [-0.01, 2.64, 27.44], [-0.01, 0.1, 27.57], [-4.35, 1.14, 6.54], [-4.35, 4.31, 6.57], [-5.81, 5.53, 6.8], [-4.35, 2.72, 7.38], [-5.81, 2.7, 8.4], [-5.8, 5.56, 8.62], [-4.35, 5.52, 9.59], [-5.8, 2.8, 10.28], [-4.35, 3.97, 10.37], [-4.35, 1.45, 10.48], [-5.81, 2.64, 12.22], [-2.9, 0.11, 12.35], [-4.35, 1.28, 12.39], [0.0, 4.16, 13.16], [-4.35, 4.11, 14.14], [-4.35, 1.41, 14.25], [0.0, 1.36, 15.23], [-4.35, 4.23, 16.0], [0.0, 5.41, 16.04], [-2.9, 2.88, 16.17], [-4.35, 4.06, 17.93], [-4.35, 1.53, 18.05], [0.0, 2.71, 18.1], [-4.35, 5.59, 18.86], [0.0, 5.54, 19.84], [0.0, 2.83, 19.95], [-4.35, 2.78, 20.94], [0.0, 0.05, 21.7], [-4.35, 1.23, 21.75], [-4.35, 4.31, 21.87], [-5.8, 5.48, 23.65], [-2.9, 2.95, 23.77], [-4.35, 4.13, 23.77], [-5.8, 1.4, 24.57], [-4.35, 1.37, 25.58], [-4.35, 4.24, 25.67], [-2.9, 4.21, 26.63], [-4.35, 1.4, 27.48], [-2.89, 2.69, 27.55], [-2.89, 0.14, 27.51], [-1.43, 1.39, 39.54], [-4.34, 1.39, 39.54], [-2.88, 2.78, 37.57], [-5.78, 2.79, 37.62], [-1.43, 1.38, 35.62], [-1.43, 4.19, 35.62], [-2.88, 2.79, 33.68], [-5.78, 2.79, 33.66], [-1.44, 1.38, 31.73], [-1.43, 4.19, 31.68], [-2.9, 2.76, 29.78], [-5.77, 2.78, 29.79], [-4.34, 4.19, 39.54], [-1.43, 4.19, 39.54], [-5.78, 5.59, 37.57], [-2.88, 5.59, 37.62], [-4.33, 4.19, 35.62], [-4.33, 1.38, 35.62], [-5.79, 5.59, 33.68], [-2.89, 5.59, 33.66], [-4.33, 4.19, 31.7], [-4.34, 1.39, 31.73], [-5.78, 0.03, 29.77], [-2.91, 0.0, 29.76]], "relaxed_positions_A": [[-1.45, 1.14, 6.54], [-1.45, 4.31, 6.57], [-2.9, 5.53, 6.8], [-1.45, 2.72, 7.38], [-2.9, 2.7, 8.4], [-2.9, 5.56, 8.62], [-1.45, 5.52, 9.59], [-2.9, 2.8, 10.28], [-1.45, 3.97, 10.37], [-1.45, 1.45, 10.48], [-2.9, 2.64, 12.22], [0.0, 0.11, 12.35], [-1.45, 1.28, 12.39], [-2.9, 4.16, 13.16], [-1.45, 4.11, 14.14], [-1.45, 1.41, 14.25], [-2.9, 1.36, 15.23], [-1.45, 4.23, 16.0], [-2.9, 5.41, 16.04], [0.0, 2.88, 16.17], [-1.45, 4.06, 17.93], [-1.45, 1.53, 18.05], [-2.9, 2.71, 18.1], [-1.45, 5.59, 18.86], [-2.9, 5.54, 19.84], [-2.9, 2.83, 19.95], [-1.45, 2.78, 20.94], [-2.9, 0.05, 21.7], [-1.45, 1.23, 21.75], [-1.45, 4.31, 21.87], [-2.9, 5.48, 23.63], [-5.8, 2.95, 23.75], [-1.45, 4.13, 23.8], [-2.91, 1.4, 24.58], [-1.45, 1.37, 25.55], [-1.45, 4.23, 25.66], [-0.0, 4.21, 26.64], [-1.45, 1.4, 27.41], [-0.01, 2.65, 27.45], [-0.01, 0.13, 27.56], [-4.35, 1.14, 6.54], [-4.35, 4.31, 6.57], [-5.81, 5.53, 6.8], [-4.35, 2.72, 7.38], [-5.81, 2.7, 8.4], [-5.8, 5.56, 8.62], [-4.35, 5.52, 9.59], [-5.8, 2.8, 10.28], [-4.35, 3.97, 10.37], [-4.35, 1.45, 10.48], [-5.81, 2.64, 12.22], [-2.9, 0.11, 12.35], [-4.35, 1.28, 12.39], [0.0, 4.16, 13.16], [-4.35, 4.11, 14.14], [-4.35, 1.41, 14.25], [0.0, 1.36, 15.23], [-4.35, 4.23, 16.0], [0.0, 5.41, 16.04], [-2.9, 2.88, 16.17], [-4.35, 4.06, 17.93], [-4.35, 1.53, 18.05], [0.0, 2.71, 18.1], [-4.35, 5.59, 18.86], [0.0, 5.54, 19.84], [0.0, 2.83, 19.95], [-4.35, 2.78, 20.94], [0.0, 0.05, 21.7], [-4.35, 1.23, 21.75], [-4.35, 4.31, 21.87], [-5.8, 5.49, 23.64], [-2.9, 2.95, 23.75], [-4.35, 4.13, 23.8], [-5.8, 1.41, 24.58], [-4.35, 1.37, 25.57], [-4.35, 4.23, 25.67], [-2.9, 4.21, 26.65], [-4.36, 1.4, 27.47], [-2.89, 2.67, 27.54], [-2.88, 0.15, 27.5], [-1.45, 1.4, 39.51], [-4.35, 1.4, 39.52], [-2.89, 2.8, 37.55], [-5.8, 2.8, 37.6], [-1.44, 1.4, 35.6], [-1.44, 4.2, 35.6], [-2.88, 2.8, 33.65], [-5.8, 2.8, 33.64], [-1.45, 1.39, 31.68], [-1.44, 4.2, 31.64], [-2.91, 2.77, 29.77], [-5.78, 2.81, 29.77], [-4.35, 4.2, 39.51], [-1.45, 4.2, 39.52], [-5.8, 5.6, 37.55], [-2.9, 5.6, 37.6], [-4.35, 4.2, 35.6], [-4.35, 1.4, 35.6], [-5.81, 5.6, 33.65], [-2.9, 5.61, 33.64], [-4.34, 4.2, 31.68], [-4.35, 1.4, 31.69], [-5.79, 0.02, 29.77], [-2.92, -0.02, 29.75]], "largest_force_eV_per_A": 0.059}, "run_times": ["structure search with the learned potential PET-MAD and D3 (104 atoms): 192 s on 16 vCPUs (AMD EPYC).", "r²SCAN+rVV10 potentials and edges of a bulk crystal in our DFT code (10 atoms): 5 s on 16 vCPUs (Intel Xeon).", "HSE06 band edges of a bulk crystal in our DFT code (10 atoms): 27 s on 16 vCPUs (Intel Xeon).", "r²SCAN+rVV10 relaxation of a slab in our DFT code, 3 runs (24 to 104 atoms): 50 to 273 s each on 16 vCPUs (Intel Xeon).", "r²SCAN+rVV10 single point of a slab in our DFT code, 3 runs (24 to 104 atoms): 22 to 167 s each on 16 vCPUs (Intel Xeon)."]}